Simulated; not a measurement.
{"series": "The ideal strength of C11b crystals in tension along [0 0 1]", "what_changes": "the crystal", "about": "These values are gathered from the members' own records, and the series may have further members that aren't given here. A pair of members is compared in the methods that have both. The methods disagree on it if two put it in opposite orders, each by more than any stated margin, and it's otherwise too close to tell if one is within that margin. Signs are counted likewise. A percentage is null where the mean size is within the margin. Agreement between methods doesn't show that they're right.", "quantities": [{"quantity": "the peak stress, in GPa", "methods_and_checks": ["The ideal strength is the first peak of the true stress against the engineering strain, along a path that keeps the cell's periodicity and the symmetry that the load leaves. It is an upper bound for a crystal with no defects, and real ones usually fail far below it. Each functional followed its own path in VASP 6.6.1 (a patched build). On the cases calculated so far, the main method missed its check against published measurements, most of them taken from abstracts or at second hand: the limit in tension should be at least the strength of the best whiskers, nanowires and sheets, and was 2.4 times that at the median of 31 axes. But it was over 10% below in 5, mostly fcc metals along [1 1 0], whose measurements are themselves doubtful. Over all, the order was right in 84% of the pairs whose measurements differ by over 30%."], "members": [{"member": "C11b MoSi2", "note": "In r²SCAN the path becomes unstable at about 9.9% strain and 31.8 GPa, which is 84% of its highest stress, by a soft phonon at q = (0.5, 0.5, 0). Beyond that the crystal would leave this path. It may fail there, or turn into a less symmetric form that carries more, which wasn't followed.", "r2SCAN": 38.0, "PBEsol": 36.4, "RPBE": 33.4}, {"member": "C11b WSi2", "note": "In r²SCAN the path becomes unstable at about 9.5% strain and 33.2 GPa, which is 85% of its highest stress, by a soft phonon at q = (0.5, 0.5, 0). Beyond that the crystal would leave this path. It may fail there, or turn into a less symmetric form that carries more, which wasn't followed.", "r2SCAN": 39.2, "PBEsol": 37.0, "RPBE": 34.1}], "agreement": {"margin": 0.2, "all methods": {"on_each_member's_sign": {"agree": 2, "disagree": 0}, "on_each_pair's_order": {"agree": 1, "disagree": 0}}, "PBEsol against r2SCAN": {"on_each_member's_sign": {"agree": 2, "disagree": 0}, "on_each_pair's_order": {"agree": 1, "disagree": 0}, "mean_difference": -1.9, "mean_absolute_difference_as_percent_of_the_mean_size": 4.9, "mean_absolute_difference_in_changes_between_members_as_percent_of_their_mean_size": 50.0}, "RPBE against r2SCAN": {"on_each_member's_sign": {"agree": 2, "disagree": 0}, "on_each_pair's_order": {"agree": 1, "disagree": 0}, "mean_difference": -4.85, "mean_absolute_difference_as_percent_of_the_mean_size": 12.6, "mean_absolute_difference_in_changes_between_members_as_percent_of_their_mean_size": 41.7}}}, {"quantity": "the strain at the peak, in per cent", "methods_and_checks": ["The ideal strength is the first peak of the true stress against the engineering strain, along a path that keeps the cell's periodicity and the symmetry that the load leaves. It is an upper bound for a crystal with no defects, and real ones usually fail far below it. Each functional followed its own path in VASP 6.6.1 (a patched build). On the cases calculated so far, the main method missed its check against published measurements, most of them taken from abstracts or at second hand: the limit in tension should be at least the strength of the best whiskers, nanowires and sheets, and was 2.4 times that at the median of 31 axes. But it was over 10% below in 5, mostly fcc metals along [1 1 0], whose measurements are themselves doubtful. Over all, the order was right in 84% of the pairs whose measurements differ by over 30%."], "members": [{"member": "C11b MoSi2", "note": "In r²SCAN the path becomes unstable at about 9.9% strain and 31.8 GPa, which is 84% of its highest stress, by a soft phonon at q = (0.5, 0.5, 0). Beyond that the crystal would leave this path. It may fail there, or turn into a less symmetric form that carries more, which wasn't followed.", "r2SCAN": 17.5, "PBEsol": 17.5, "RPBE": 17.5}, {"member": "C11b WSi2", "note": "In r²SCAN the path becomes unstable at about 9.5% strain and 33.2 GPa, which is 85% of its highest stress, by a soft phonon at q = (0.5, 0.5, 0). Beyond that the crystal would leave this path. It may fail there, or turn into a less symmetric form that carries more, which wasn't followed.", "r2SCAN": 17.5, "PBEsol": 17.5, "RPBE": 17.5}], "agreement": {"margin": 2.0, "all methods": {"on_each_member's_sign": {"agree": 2, "disagree": 0}, "on_each_pair's_order": {"agree": 0, "disagree": 0, "too_close_to_tell": 1}}, "PBEsol against r2SCAN": {"on_each_member's_sign": {"agree": 2, "disagree": 0}, "on_each_pair's_order": {"agree": 0, "disagree": 0, "too_close_to_tell": 1}, "mean_difference": 0.0, "mean_absolute_difference_as_percent_of_the_mean_size": 0.0, "mean_absolute_difference_in_changes_between_members_as_percent_of_their_mean_size": null}, "RPBE against r2SCAN": {"on_each_member's_sign": {"agree": 2, "disagree": 0}, "on_each_pair's_order": {"agree": 0, "disagree": 0, "too_close_to_tell": 1}, "mean_difference": 0.0, "mean_absolute_difference_as_percent_of_the_mean_size": 0.0, "mean_absolute_difference_in_changes_between_members_as_percent_of_their_mean_size": null}}}]}